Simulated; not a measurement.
{"formula": "Ba3Y2WO9", "space_group": "P-3m1", "property": "elastic stiffness", "method": {"name": "r²SCAN, from the stresses under strains of about 1% with the atoms relaxed, at 0 K", "program": "dft", "known_error": "In our tests of r²SCAN on semiconductors and insulators without moments, the bulk modulus was typically 6% from the measured one (167 crystals), and the shear modulus 4%, mostly too high (57)."}, "notes": ["The constants are the independent ones, in Voigt's notation, with x along a and y in the plane of a and b.", "The first three moduli are a polycrystal's, as Hill's means of Reuss's and Voigt's bounds, and they give the sound speeds and the Debye temperature. The hydrostatic bulk modulus is a single crystal's, in the limit of zero pressure. The minimum conductivity is Cahill's estimate of what vibrations alone would carry in the same solid fully disordered, at high temperature, and isn't the crystal's.", "An elastically stable crystal can still have unstable vibrations.", "The values leave out spin–orbit coupling.", "The remaining notes are on the crystal's structure and ground state.", "The gap in r²SCAN is typically 20 to 30% too narrow, by our tests."], "structure": {"cell": {"a": 6.041, "c": 7.373}, "sites": [["Ba", "1a", 0, 0, 0], ["Ba", "2d", "1/3", "2/3", 0.3137], ["Y", "2d", "1/3", "2/3", 0.8285], ["W", "1b", 0, 0, 0.5], ["O", "3e", 0.5, 0, 0], ["O", "6i", 0.1511, 0.8489, 0.6496]], "relaxed_in": "r²SCAN", "starting_structure": "a guess, made by putting other elements into another crystal's structure, and relaxing or resizing it with learned potentials"}, "values": {"bulk_modulus_GPa": 132, "shear_modulus_GPa": 73.3, "young_modulus_GPa": 186, "poisson_ratio": 0.27, "elastically_stable": true, "elastic_constants_GPa": {"C11": 226, "C12": 80.8, "C13": 88.0, "C33": 222, "C44": 84.1, "C14": -22.0}, "density_g_per_cm3": 6.54, "hydrostatic_bulk_modulus_GPa": 132, "bulk_modulus_bounds_GPa": [132, 132], "shear_modulus_bounds_GPa": [70.6, 76.0], "universal_anisotropy_index": 0.38, "bulk_over_shear_modulus": 1.8, "young_moduli_along_x_y_z_GPa": [171, 171, 172], "linear_compressibilities_along_x_y_z_per_TPa": [2.55, 2.55, 2.48], "longitudinal_sound_speed_km_per_s": 5.93, "transverse_sound_speed_km_per_s": 3.35, "mean_sound_speed_km_per_s": 3.72, "debye_temperature_K": 444, "minimum_lattice_thermal_conductivity_W_per_m_K": 1.1}, "ground_state": {"method": "r²SCAN", "program": "dft", "energy_above_hull_meV_per_atom": 0, "magnetic_order": "none"}, "run_times": {"this_property": ["r²SCAN relaxation in a fixed cell for the elastic constants, 5 runs (15 atoms, 100 k-points): from 7 s (1 step) to 17 s (6 steps) on 16 vCPUs (AMD EPYC), summing to 63 s."]}}